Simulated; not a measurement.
{"material": "amorphous Si₉₀Ti₁₀ oxynitride with 6% N", "family": "silicate, aluminate and oxynitride glasses", "design": {"Al": 0, "Mg": 0, "Sr": 0, "La": 0, "Y": 0, "Sc": 0, "Ta": 0, "Ti": 10, "nitrogen": 6}, "nominal_atomic_percent": {"Si": 30.59, "Ti": 3.4, "O": 62.05, "N": 3.96}, "method": "One small cell of this glass, which a learned potential quenched from the melt. r²SCAN in the DFT code relaxed the atoms without spin, in a cell whose volume the potential had set, and HSE06 was run on the result. A gap lies between a cell's highest filled and lowest empty levels at Γ, so tail and defect states count. The formation energy is from the elements' crystals and O₂ and N₂ molecules, with no correction. The quench is many orders of magnitude faster than any real melt's, and the glass has no hydrogen or pores, so a deposited film may be denser or lighter. This composition may crystallise, unmix or lose nitrogen when it is really melted.", "check_against_measurements": "None of these values has been checked against measurements.", "atoms_in_the_cell": {"N": 4, "O": 50, "Si": 25, "Ti": 3}, "shows_crystalline_order": false, "formation_energy_ev_per_atom": -2.759, "r2scan_gap_ev": 3.415, "hse06_gap_ev": 4.631, "relaxation": {"converged": true, "steps": 7, "energy_change_ev": -0.117, "largest_force_left_ev_per_angstrom": 0.017}, "structure_from_the_learned_potential": {"cubic_cell_side_angstrom": 10.685, "positions_angstrom": {"N": [[9.922, 8.273, 6.125], [3.956, 8.659, 5.103], [3.115, 5.994, 4.685], [1.729, 6.236, 0.967]], "O": [[6.18, 9.079, 6.677], [5.479, 2.209, 4.29], [1.23, 2.181, 5.483], [8.975, 8.468, 3.117], [1.212, 2.092, 8.11], [7.616, 6.262, 3.549], [3.801, 0.399, 3.255], [2.939, 8.144, 2.698], [10.524, 7.88, 0.28], [3.164, 3.012, 3.791], [9.47, 0.443, 9.976], [5.059, 6.584, 6.588], [7.474, 7.449, 1.209], [7.945, 3.734, 8.514], [9.128, 5.549, 6.941], [6.423, 1.125, 6.475], [2.154, 4.08, 9.788], [5.133, 6.907, 3.167], [5.975, 10.206, 4.386], [6.044, 3.466, 10.345], [3.996, 8.472, 7.992], [9.662, 2.783, 6.687], [6.204, 4.66, 2.038], [8.449, 2.66, 0.28], [9.919, 5.637, 10.392], [0.277, 10.242, 3.921], [5.78, 4.824, 4.634], [8.217, 7.424, 9.431], [4.598, 3.294, 6.552], [5.613, 7.642, 9.982], [3.982, 4.748, 0.777], [9.809, 0.905, 1.806], [9.731, 6.159, 2.176], [3.2, 8.686, 10.525], [0.85, 5.982, 6.194], [8.503, 9.846, 8.037], [10.584, 0.249, 6.78], [0.973, 4.377, 4.039], [4.012, 0.665, 5.809], [1.273, 10.032, 1.545], [3.401, 6.321, 9.451], [8.348, 10.276, 5.529], [0.361, 2.428, 10.621], [10.568, 4.177, 8.59], [7.133, 1.29, 9.178], [1.134, 1.833, 2.898], [4.774, 2.422, 1.729], [10.643, 7.219, 8.365], [7.255, 9.649, 10.361], [0.761, 7.129, 3.922]], "Si": [[8.431, 7.109, 2.469], [8.052, 10.644, 9.365], [4.291, 1.984, 3.199], [5.257, 3.822, 1.031], [4.792, 8.203, 6.592], [5.119, 1.911, 5.87], [0.067, 6.288, 0.947], [3.759, 7.403, 3.899], [4.338, 10.273, 4.584], [0.491, 0.384, 2.534], [6.154, 5.655, 3.312], [9.273, 4.067, 7.637], [1.42, 5.828, 4.673], [2.762, 5.352, 10.602], [0.321, 1.816, 6.76], [7.093, 8.038, 10.439], [9.759, 7.102, 9.678], [0.93, 3.18, 9.294], [9.403, 9.819, 6.693], [4.073, 7.796, 9.469], [9.707, 1.629, 0.374], [10.267, 6.751, 6.855], [6.767, 10.341, 5.802], [7.381, 2.81, 9.73], [1.569, 2.853, 4.053]], "Ti": [[4.465, 5.054, 5.794], [2.022, 8.369, 1.164], [10.368, 8.563, 4.272]]}}, "structure_relaxed_by_dft": {"cubic_cell_side_angstrom": 10.685, "positions_angstrom": {"N": [[9.932, 8.273, 6.144], [3.952, 8.669, 5.087], [3.116, 5.998, 4.684], [1.714, 6.235, 0.896]], "O": [[6.143, 9.129, 6.672], [5.488, 2.188, 4.28], [1.228, 2.149, 5.48], [9.006, 8.426, 3.153], [1.203, 2.088, 8.106], [7.599, 6.256, 3.547], [3.799, 0.403, 3.249], [2.915, 8.124, 2.671], [10.518, 7.885, 0.317], [3.165, 2.994, 3.807], [9.476, 0.452, 9.961], [5.077, 6.602, 6.559], [7.517, 7.445, 1.207], [7.912, 3.729, 8.49], [9.14, 5.557, 6.988], [6.445, 1.152, 6.451], [2.163, 4.065, 9.763], [5.113, 6.922, 3.148], [5.972, 10.23, 4.372], [6.043, 3.458, 10.343], [4.011, 8.449, 7.999], [9.673, 2.803, 6.699], [6.199, 4.677, 2.009], [8.482, 2.673, 0.241], [9.836, 5.666, 10.41], [0.304, 10.241, 3.905], [5.729, 4.823, 4.586], [8.213, 7.481, 9.407], [4.59, 3.311, 6.518], [5.613, 7.653, 10.021], [3.969, 4.726, 0.784], [9.81, 0.894, 1.795], [9.759, 6.122, 2.2], [3.179, 8.632, 10.516], [0.865, 5.977, 6.23], [8.474, 9.848, 8.045], [10.546, 0.259, 6.791], [0.983, 4.371, 4.084], [4.032, 0.669, 5.809], [1.292, 10.057, 1.528], [3.444, 6.283, 9.434], [8.347, 10.25, 5.527], [0.397, 2.4, 10.639], [10.527, 4.145, 8.656], [7.13, 1.292, 9.182], [1.136, 1.845, 2.884], [4.78, 2.419, 1.733], [10.666, 7.23, 8.401], [7.261, 9.668, 10.388], [0.75, 7.131, 3.964]], "Si": [[8.46, 7.074, 2.473], [8.05, 10.657, 9.378], [4.3, 1.983, 3.203], [5.253, 3.806, 1.025], [4.791, 8.215, 6.582], [5.127, 1.923, 5.861], [0.055, 6.264, 0.938], [3.741, 7.413, 3.887], [4.34, 10.287, 4.579], [0.498, 0.394, 2.52], [6.132, 5.672, 3.273], [9.269, 4.065, 7.663], [1.421, 5.825, 4.703], [2.769, 5.33, 10.58], [0.311, 1.819, 6.764], [7.105, 8.061, 10.451], [9.749, 7.132, 9.699], [0.929, 3.156, 9.303], [9.383, 9.818, 6.71], [4.088, 7.765, 9.466], [9.721, 1.627, 0.363], [10.282, 6.754, 6.891], [6.762, 10.366, 5.779], [7.383, 2.809, 9.724], [1.574, 2.845, 4.068]], "Ti": [[4.473, 5.06, 5.78], [1.996, 8.384, 1.143], [10.383, 8.579, 4.287]]}}, "run_times": ["a learned potential's quench at 7 K/ps in LAMMPS, 4 melts to a run, 4 runs (400 atoms): 3,668 to 4,040 s each on 4 vCPUs (AMD EPYC).", "a learned potential's quench of 6 small cells in LAMMPS (82 atoms): 264 s on 4 vCPUs (AMD EPYC).", "r²SCAN relaxation, 6 runs (77 to 82 atoms): 45 to 105 s each on 16 vCPUs (Intel Xeon).", "r²SCAN single point, 6 runs (77 to 82 atoms): 7 to 10 s each on 16 vCPUs (AMD EPYC, Intel Xeon).", "HSE06 single point, 6 runs (77 to 82 atoms): 18 to 35 s each on 16 vCPUs (Intel Xeon)."]}